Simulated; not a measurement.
{"formula": "MgZrPd6", "space_group": "P4/mmm", "property": "orbital make-up of the electronic states", "method": {"name": "r²SCAN, with Löwdin's projections of the states", "program": "our DFT code", "known_error": "In our tests on 61 crystals, our DFT code and VASP agreed within 0.05 eV on a centre and 1 point on a share nine times in ten, but another choice of orbitals often changes a share by 10 to 60% of itself, and typically moves a centre by 0.1 eV, or by 0.3 for an early metal's d and 0.7 for a metal's p."}, "notes": ["Our DFT code projects the states on free atoms' orbitals, made orthogonal by Löwdin's method, and our own script averages over energy, so counts and shares are approximate.", "A shell's centre is the mean energy of the middle 80% of its filled states, over all its element's atoms, and its marks are the means around their 10% and 90% points. Its count includes its share of the bonds, so a formally empty shell has one too.", "Energies are from the Fermi level, and states are counted down to −12 eV, or −17 for Zr 4d. A shell may have gaps between its marks, so its centre is a mean and needn't be a level. Weight in a distant band can pull a mark far out, and the centre too.", "Densities of states are of both spins, and are converged to about 5%, except beside narrow peaks and in dips. Those at the Fermi level are averaged over about 0.1 eV, so beside a steep edge they take in its tail.", "The rest of the states lies in shells that aren't named, such as most elements' outer s, or in no orbital, as between the atoms. Most metals' empty p shells aren't projected on, so their neighbours' counts and shares take in part of that weight."], "structure": {"cell": {"a": 5.623, "c": 3.951}, "sites": [["Mg", "1a", 0, 0, 0], ["Zr", "1c", 0.5, 0.5, 0], ["Pd", "2f", 0, 0.5, 0], ["Pd", "4k", 0.2494, 0.2494, 0.5]], "relaxed_in": "r²SCAN", "starting_structure": "a guess, made by putting other elements into another crystal's structure, and relaxing or resizing it with learned potentials"}, "values": {"filled_shells": {"Zr 4d": {"electrons_per_atom": 2.8, "centre_eV": -2.95, "lower_mark_eV": -4.7, "upper_mark_eV": -0.5}, "Pd 4d": {"electrons_per_atom": 9.4, "centre_eV": -2.71, "lower_mark_eV": -4.5, "upper_mark_eV": -0.9}}, "states_at_the_fermi_level_per_eV_per_atom": 0.64, "mean_states_per_eV_per_atom_in_ranges_from_the_fermi_level": {"−1.5 to 0 eV": 1.12, "−0.3 to 0 eV": 0.92, "0 to 0.3 eV": 0.35, "0 to 1.5 eV": 0.19}, "shares_at_the_fermi_level_percent": {"Pd 4d": 65, "Zr 4d": 12, "the rest": 24}, "states_at_the_fermi_level_per_eV_per_atom_of_its_element": {"Zr 4d": 0.61, "Pd 4d": 0.55}}, "ground_state": {"method": "r²SCAN", "program": "our DFT code", "energy_above_hull_meV_per_atom": 0, "magnetic_order": "none"}, "notes_on_the_results": {"notes": ["Within 1.5 eV of the Fermi level the density of states, per eV and atom and averaged over about 0.1 eV, is highest (1.98) at the lower end of that range. Within 1.5 eV of the Fermi level it is lowest (0.100) at +1.15 eV."]}, "run_times": {"this_property": ["Our DFT code, r²SCAN single point with density of states (8 atoms, 441 k-points, 2,448-point k-mesh for the density of states): 18 s on 16 vCPUs (AMD EPYC)."]}}